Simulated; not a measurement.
{"formula": "Fr2OsO3", "space_group": "P6_3/mmc", "property": "relaxed structure and formation energy", "method": {"name": "r²SCAN+rVV10", "program": "dft", "known_error": "On compounds with a large volume per atom in our tests, it missed measured formation enthalpies by 0.06 eV per atom and volumes by 1.7% on average."}, "notes": ["A learned potential took the relaxation's first steps, and DFT finished it. No distortion of lower symmetry was looked for, except any that an order of spins or orbitals brings, so the crystal may be unstable against one.", "The values with spin–orbit coupling rest on a further run, with no atom moved and the spins started along c. All the others leave it out.", "The hull is built from a list of measured and predicted phases of these elements, in the same method. Most of those were relaxed by a learned potential and then loosely by DFT, which in a few left the potential's cell as it was.", "A label such as Fr1 counts that element's sites, in the structure's order.", "The formation energy is relative to bcc Fr (a calculated form, as the solid has never been made), hcp Os and O₂ molecules.", "Our list of phases has no other structure of this formula, so none was compared.", "Nearly all the compounds of Fr from which the hull is built are copies of like elements' compounds, so a missing competing phase is likelier than usual.", "Francium has no stable isotope, so this crystal is radioactive.", "Without a U, the gap in r²SCAN+rVV10 of a compound with moments on an open d shell can be several times too narrow.", "With spin–orbit coupling a gap in r²SCAN+rVV10 is usually too narrow, so it needn't be nearer the real one than the gap without.", "The magnetic orders were compared without spin–orbit coupling, which is strong on Os, and can change which is lowest.", "r²SCAN+rVV10 can choose the wrong magnetic order, or give one to a crystal that really has none."], "structure": {"cell": {"a": 6.882, "c": 8.35}, "sites": [["Fr", "2a", 0, 0, 0], ["Fr", "2c", "1/3", "2/3", 0.25], ["Os", "2d", "1/3", "2/3", 0.75], ["O", "6h", 0.8158, 0.6316, 0.25]], "relaxed_in": "r²SCAN+rVV10", "before_relaxation": {"source": "a guess, made by putting other elements into another crystal's structure, with its cell estimated from like compounds, by learned potentials and a fit to DFT's volumes", "space_group": "P6_3/mmc", "cell": {"a": 6.965, "c": 8.348}, "sites": [["Fr", "2a", 0, 0, 0], ["Fr", "2c", "1/3", "2/3", 0.25], ["Os", "2d", "1/3", "2/3", 0.75], ["O", "6h", 0.8165, 0.633, 0.25]]}}, "values": {"formation_energy_eV_per_atom": -1.39, "energy_above_hull_meV_per_atom": 50, "band_gap_eV": 1.89, "gap_is_direct": false, "least_direct_gap_eV": 1.91, "density_g_per_cm3": 6.64, "volume_Å3_per_atom": 28.54, "magnetic_order": "antiferromagnetic", "kind_of_order_is_decided_in_this_method": true, "net_moment_μB_per_formula_unit": 0.0, "formation_energy_with_spin_orbit_eV_per_atom": -1.383, "band_gap_with_spin_orbit_eV": 1.56, "dimensions_of_bonding": 3, "is_polar": false, "nearest_neighbours_Å": {"Os–O": 1.78, "Fr–O": 3.03}, "neighbours": {"Fr1": "6 O at 3.03 Å [FrO₆ octahedron, angles 78 to 102°]", "Fr2": "6 O at 3.45 Å", "Os": "3 O at 1.78 Å [OsO₃ trigonal plane]", "O": "1 Os at 1.78 Å and 4 Fr (2 at 3.03 and 2 at 3.45 Å)"}, "shortest_distances_of_other_pairs_Å": {"Fr–Os": 3.97}, "lowest_mixture_of_other_formulas": [{"formula": "Fr3OsO5", "space_group": "P3_121", "share_of_atoms": 0.5, "formation_energy_eV_per_atom": -1.563, "structure_is_by_analogy": true}, {"formula": "Fr3OsO4", "space_group": "I4/mmm", "share_of_atoms": 0.444, "formation_energy_eV_per_atom": -1.482, "structure_is_by_analogy": true}, {"formula": "Os", "share_of_atoms": 0.056}], "energy_above_that_mixture_meV_per_atom": 50}, "notes_on_the_results": {"notes": ["The relaxed crystal is itself among the listed phases, one built by analogy with a form of Cs₂OsO₃.", "The band gap is indirect, from a point near k = (0.2, 0.2, 0) to a point near k = (0.18, 0.18, 0.49). The least direct gap lies at a point near k = (0.17, 0.17, 0.47). Here k is in the reciprocal axes of the conventional cell."]}, "run_times": {"relaxation_and_ground_state": ["The learned potential PET-MAD, first guess at the structure, which DFT may not use (12 atoms): 10 s on 4 vCPUs (AMD EPYC).", "r²SCAN+rVV10 single point, 8 runs: from 14 s (12 atoms, 3×3×3 k-mesh, light settings) to 48 s (24 atoms, 18 k-points, spin-polarised, light settings) on 4 vCPUs (Intel Xeon), summing to 4.1 min.", "r²SCAN+rVV10 single point, 5 runs (spin-polarised): from 24 s (12 atoms, 180 k-points) to 43 s (24 atoms, 32 k-points, light settings) on 16 vCPUs (Intel Xeon), summing to 3.0 min.", "r²SCAN+rVV10 relaxation (12 atoms, 48 k-points, spin-polarised, 6 steps): 64 s on 16 vCPUs (Intel Xeon).", "r²SCAN+rVV10 single point with band energies, 2 runs (12 atoms, 180 k-points, spin-polarised): 65 s (bands at 35 k-points) and 82 s (bands at 33 k-points) on 16 vCPUs (Intel Xeon).", "r²SCAN+rVV10 single point with band energies (12 atoms, 3×3×3 k-mesh, bands at 12 k-points, spin-polarised): 84 s on 4 vCPUs (Intel Xeon).", "r²SCAN+rVV10+SOC single point with band energies, 2 runs (12 atoms, 3×3×3 k-mesh): 2.1 min (bands at 12 k-points) and 6.7 min (with a search for the band edges over many further k-points) on 16 vCPUs (Intel Xeon).", "Together these used 4.5 vCPU-hours."]}}